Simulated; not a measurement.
{"property": "nucleation of a metal on a surface: a small cluster, flat against heaped", "metal": "Al", "atoms": 2, "substrate": "β-Si₃N₄(10-10) with 4.5 NH₂ and 4.5 NH per nm²", "series": ["Al clusters on β-Si₃N₄(10-10) with 4.5 NH₂ and 4.5 NH per nm², by the number of atoms", "Clusters of 2 atoms on β-Si₃N₄(10-10) with 4.5 NH₂ and 4.5 NH per nm², by the metal", "Clusters of 2 Al atoms, by the substrate"], "slab": "The slab was cut from the bulk crystal, with six planes of Si. Its lowest layers are held at the bulk's places, and their cut bonds are capped with H. Its top was annealed with the learned potential PET-MAD-S 1.6, and r²SCAN+rVV10 then chose among several forms. Its cell has 120 atoms.", "method": "Plane-wave PAW DFT, with a dipole correction, a 2×2 k-mesh and 0.03 eV of Gaussian smearing, from which the energies are extrapolated to none. r²SCAN+rVV10 (cutoff 510 eV) chose the structures. PBEsol (510 eV) and rev-vdW-DF2 (510 eV) relaxed those again wherever they give a value, with no wider search. All are on r²SCAN+rVV10's lattice. HSE06+D3(BJ) (510 eV) gives single points on r²SCAN+rVV10's structures. In the DFT code each final energy had a search for lower electronic states with collinear spins, which doesn't try every magnetic order. There is no spin–orbit, zero-point or thermal term, and no vibrations were calculated. The free atom is in each method's lowest state, which needn't be the real atom's.", "search": "The learned potentials PET-MAD-S v1.6.0 and PET-OMat-S v1.0.0 (with D3) and a third one relaxed 350 random, grown and altered starts, and any that split or came within 4.3 Å of its periodic image was dropped. r²SCAN+rVV10 at 450 eV on a 1×1 k-mesh shifted off Γ began to relax 16 of their low structures, and went on with 5, of which 3 had the full settings. A potential also chose some of the relaxations' steps, but every structure here ends on DFT's own forces (at most 0.06 eV/Å, or 0.08 in the other relaxed methods).", "definitions": "A cluster is heaped if an atom sits on top of others, or stands over 1.2 Å above one and clearly further from the slab, so an upright one counts. Any other is called flat, and can be tilted, puckered or even three-dimensional. Either may be a saddle. One under which a bond of the slab has parted counts apart, as reacted. Reactions, alloying and defects weren't searched for. But for their difference, the energies are of the lower of flat and heaped, and a positive binding is a gain.", "known_errors": "This method missed our own marks against measurements. In r²SCAN+rVV10, dimers' binding on metals had a median error of 47% (0.09 eV; always guessing the measured median gives 34%), too strong in 6 of 14, with the right sign in 10 of 11 changes over 0.1 eV. Lone atoms' binding, nearly all on metals, had a median error of 26% (0.53 eV; always guessing the measured median gives 15%), too strong in 21 of 26, with the right sign in 48 of 62 changes over 0.1 eV. Whether the flat cluster of six is the lower gave the observed wetting in 50 of 59 pairs, and wrongly said 'wets' in 9 and 'does not wet' in 0, while guessing that metals alone are wetted gets 50. No nitride, silica or passivated face was among these. A search of twice the effort from another seed, on 25 random pairs of this sort, ended over 0.1 eV lower for 8 of 129 structures and as much higher for 1 (by at most 1.2 eV, or 11% of that one's binding against free atoms). It found 6 forms that the first hadn't, and missed 3. With a denser mesh (and a metal one layer thicker) or a wider sheet, the binding per atom of 12 clusters of four against free atoms moved by at most 0.09 eV (2%). Heaped less flat moved by at most 0.11 eV (10% of its mean size), but for one case whose new search missed the lowest heap, by 2.0 eV.", "doubts": ["Some of these results are doubtful; see the notes after them."], "note": "Its heaped form reaches 1.5 Å deeper than the flat one, into the surface or a hollow of it, and so isn't a mound on top.", "energies_eV": {"heaped less flat, for the whole cluster (positive if flat is lower)": {"r²SCAN+rVV10": 0.31, "PBEsol": 0.15, "rev-vdW-DF2": 0.21, "HSE06+D3(BJ)": 0.26}, "binding per atom, against lone adatoms": {"r²SCAN+rVV10": 0.54, "PBEsol": 0.52, "rev-vdW-DF2": 0.43, "HSE06+D3(BJ)": 0.52}, "binding of the last atom, against a lone adatom": {"r²SCAN+rVV10": 1.07, "PBEsol": 1.05, "rev-vdW-DF2": 0.85, "HSE06+D3(BJ)": 1.04}, "energy per atom over the bulk metal": {"r²SCAN+rVV10": 1.91, "PBEsol": 2.01, "rev-vdW-DF2": 1.72}, "binding per atom, against free atoms": {"r²SCAN+rVV10": 1.83, "PBEsol": 1.8, "rev-vdW-DF2": 1.63, "HSE06+D3(BJ)": 1.87}}, "agreement_on_the_sign": {"heaped less flat, for the whole cluster (positive if flat is lower)": "all 4 methods agree", "binding per atom, against lone adatoms": "all 4 methods agree"}, "structures_in_r²SCAN+rVV10": {"surface_cell_ang": [[11.56, 0.0], [-1.57, 11.45]], "flat": {"shape": "a line", "raised_atoms": 0, "distances_between_neighbours_ang": [2.55], "each_atom's_nearest_in_the_slab_ang": ["N 2.05, N 2.07", "H 2.56"], "heights_over_the_clean_slab's_highest_atom_but_H_ang": [0.81, 1.24], "largest_move_of_a_slab_atom_but_H_ang": 0.25, "bader_charge_e": 0.25, "atoms'_Hirshfeld_moments_muB": [0.7, 0.9], "moment_of_the_cell_muB": 2.0, "highest_filled_and_lowest_empty_level_on_the_mesh_from_the_vacuum_eV": [-3.21, -2.08], "binding_within_the_cluster_lifted_off_and_frozen_eV": 1.67, "binding_of_that_frozen_cluster_to_the_slab_eV": 1.99, "distance_to_its_periodic_image_ang": 9.8, "atoms_from_its_middle_ang": ["Al 0.65 1.07 -0.22", "Al -0.65 -1.07 0.22"], "nearest_slab_atoms_ang": ["N 2.54 1.23 -1.01", "N 0.41 2.97 -1.01", "H -1.08 -0.87 -2.31", "H 1.08 3.58 -0.54", "H 3.10 0.42 -0.71", "H 3.03 2.03 -0.59", "H -0.51 3.35 -0.73", "H -1.69 -4.12 -0.48", "Si 2.71 1.32 -2.79", "H 0.90 -2.59 -2.30", "Si 0.51 3.22 -2.78"]}, "heaped": {"shape": "a line", "raised_atoms": 1, "distances_between_neighbours_ang": [2.54], "each_atom's_nearest_in_the_slab_ang": ["N 2.10, N 2.10", "H 3.11, H 3.16, H 3.16, H 3.40, H 3.56"], "heights_over_the_clean_slab's_highest_atom_but_H_ang": [-0.65, 1.43], "largest_move_of_a_slab_atom_but_H_ang": 0.32, "bader_charge_e": 0.31, "atoms'_Hirshfeld_moments_muB": [0.0, 0.0], "moment_of_the_cell_muB": 0.0, "highest_filled_and_lowest_empty_level_on_the_mesh_from_the_vacuum_eV": [-3.42, -2.34], "binding_within_the_cluster_lifted_off_and_frozen_eV": 1.68, "binding_of_that_frozen_cluster_to_the_slab_eV": 1.67, "distance_to_its_periodic_image_ang": 10.6, "atoms_from_its_middle_ang": ["Al -0.59 0.42 -1.04", "Al 0.59 -0.42 1.04"], "nearest_slab_atoms_ang": ["N 0.49 -0.46 -2.60", "N -1.62 1.41 -2.58", "H 1.08 -1.06 -2.01", "H -2.34 1.94 -2.08", "H 1.38 2.35 -0.11", "N 1.03 2.30 -2.85", "H 3.23 0.91 -0.06", "Si 1.60 0.74 -3.31", "H -2.26 -2.02 0.12", "Si -0.58 2.68 -3.30", "Si -2.58 0.33 -3.65", "Si -0.40 -1.59 -3.66"]}}, "states_in_HSE06+D3(BJ)": {"flat": {"moment_of_the_cell_muB": 2.0, "highest_filled_and_lowest_empty_level_on_the_mesh_from_the_vacuum_eV": [-3.25, -1.91]}, "heaped": {"moment_of_the_cell_muB": 0.0, "highest_filled_and_lowest_empty_level_on_the_mesh_from_the_vacuum_eV": [-3.43, -2.15]}, "clean slab": {"band_edges_from_the_vacuum_on_a_2x2_mesh_through_Gamma_eV": [-5.44, -0.76]}, "D3's_part_of_heaped_less_flat_which_can_jump_with_coordination_eV": -0.11}, "lone_adatom": {"binding_against_the_free_atom_eV": {"r²SCAN+rVV10": 1.29, "PBEsol": 1.28, "rev-vdW-DF2": 1.2, "HSE06+D3(BJ)": 1.34}, "in_r²SCAN+rVV10": {"each_atom's_nearest_in_the_slab_ang": ["N 2.17, N 2.18"], "heights_over_the_clean_slab's_highest_atom_but_H_ang": [0.94], "largest_move_of_a_slab_atom_but_H_ang": 0.24, "bader_charge_e": 0.23, "atoms'_Hirshfeld_moments_muB": [0.6], "moment_of_the_cell_muB": 1.0, "highest_filled_and_lowest_empty_level_on_the_mesh_from_the_vacuum_eV": [-2.32, -1.63]}}, "free_atom's_unpaired_electrons": {"r²SCAN+rVV10": 1.0, "PBEsol": 1.0, "rev-vdW-DF2": 1.0, "HSE06+D3(BJ)": 1.0}, "bulk_metal_cohesive_energy_eV": {"r²SCAN+rVV10": 3.74, "PBEsol": 3.81, "rev-vdW-DF2": 3.35}, "clean_slab_in_r²SCAN+rVV10": {"band_edges_from_the_vacuum_on_a_2x2_mesh_through_Gamma_eV": [-4.8, -0.71]}, "notes_on_the_results": {"doubts": ["Under the lone adatom, a slab atom over 4.5 Å away moved by 1.1 Å, so its energy may include a change of the surface itself.", "Under the heaped cluster, a slab atom over 4.5 Å away moved by 1.0 Å, so its energy may include a change of the surface itself.", "An atom of the heaped cluster lies 0.7 Å below the slab's highest atom but H, and so in the surface or a hollow of it."]}, "run_times": ["relaxations with a learned potential, and not DFT, 6 runs (121 to 122 atoms): 1 to 19 s each on one shared H100.", "search for a cluster's structures on the learned potential PET-MAD-S v1.6.0, 2 runs (121 to 122 atoms): 609 to 1,236 s each on 8 vCPUs (AMD EPYC, Intel Xeon).", "search for a cluster's structures on the learned potential PET-OMat-S v1.0.0, 2 runs (121 to 122 atoms): 570 to 900 s each on 8 vCPUs (AMD EPYC).", "r²SCAN+rVV10 points of a first look at a cluster, in the DFT code, 12 runs (121 to 122 atoms): 11 to 12 s each on one H100.", "r²SCAN+rVV10 points of a first look at a cluster (first steps chosen on PET-MAD-S v1.6.0, corrected to them), in the DFT code, 5 runs (121 to 122 atoms): 21 to 24 s each on one H100.", "r²SCAN+rVV10 points of a first look at a cluster (first steps chosen on PET-OMat-S v1.0.0, corrected to them), in the DFT code, 7 runs (121 to 122 atoms): 18 to 20 s each on one H100.", "r²SCAN+rVV10 points that relax a cluster, in the DFT code, 4 runs (121 to 122 atoms): 13 to 15 s each on one H100.", "r²SCAN+rVV10 points that relax a cluster (first steps chosen on PET-MAD-S v1.6.0, corrected to them), in the DFT code, 3 runs (121 to 122 atoms): 23 to 39 s each on one H100.", "r²SCAN+rVV10 points that relax a cluster, with the search for lower states, in the DFT code, 3 runs (121 to 122 atoms): 27 to 33 s each on one H100.", "r²SCAN+rVV10 points that relax a cluster, with the search for lower states (first steps chosen on PET-MAD-S v1.6.0, corrected to them), in the DFT code, 2 runs (121 to 122 atoms): 32 to 50 s each on one H100.", "PBEsol points that relax a cluster, with the search for lower states, in the DFT code, 2 runs (121 to 122 atoms): 23 to 32 s each on one H100.", "rev-vdW-DF2 points that relax a cluster, with the search for lower states, in the DFT code, 2 runs (121 to 122 atoms): 25 to 52 s each on one H100.", "HSE06+D3(BJ) single point of a cluster on its slab, with the search for lower states, in the DFT code, 3 runs (121 to 122 atoms): 33 to 60 s each on one H100.", "r²SCAN+rVV10 single points of a cluster lifted off its slab, with the search for lower states, in the DFT code, 2 runs (2 atoms): 9 to 10 s each on one H100.", "PBEsol points that relax a cluster, with the search for lower states (first steps chosen on PET-MAD-S v1.6.0, corrected to them), in the DFT code (122 atoms): 43 s on one H100.", "rev-vdW-DF2 points that relax a cluster, with the search for lower states (first steps chosen on PET-MAD-S v1.6.0, corrected to them), in the DFT code (122 atoms): 41 s on one H100.", "r²SCAN+rVV10 relaxation of a clean slab (120 atoms): 208 s on 16 vCPUs (Intel Xeon).", "test of whether clusters break a slab's bonds, on the learned potential PET-MAD-S v1.6.0 (124 atoms): 372 s on 4 vCPUs (AMD EPYC).", "test of whether clusters break a slab's bonds, on the learned potential PET-OMat-S v1.0.0 (124 atoms): 315 s on 4 vCPUs (AMD EPYC).", "drawing of a cluster's random starts, 14 runs (121 to 126 atoms): 2 to 4 s each on 4 vCPUs (AMD EPYC, Intel Xeon).", "r²SCAN+rVV10 points that relax a cluster (first steps chosen on PET-OMat-S v1.0.0, corrected to them), in the DFT code, 2 runs (121 atoms): 22 to 31 s each on one H100.", "PBEsol relaxation of a clean slab, 2 runs (120 atoms): 81 to 234 s each on 16 vCPUs (Intel Xeon).", "rev-vdW-DF2 relaxation of a clean slab, 2 runs (120 atoms): 147 to 148 s each on 16 vCPUs (AMD EPYC, Intel Xeon).", "r²SCAN+rVV10 single point of a clean slab, with the search for lower states, in the DFT code (120 atoms): 169 s on 16 vCPUs (Intel Xeon).", "r²SCAN+rVV10 states of a free atom in the DFT code (1 atoms): 249 s on 8 vCPUs (AMD EPYC).", "r²SCAN+rVV10 relaxation of a bulk metal in the DFT code (1 atoms): 8 s on 8 vCPUs (AMD EPYC).", "r²SCAN+rVV10 single point of a clean slab, for its band edges, in the DFT code (120 atoms): 8 s on one H200.", "PBEsol single point of a clean slab, with the search for lower states, in the DFT code (120 atoms): 57 s on 16 vCPUs (AMD EPYC).", "PBEsol states of a free atom in the DFT code (1 atoms): 78 s on 8 vCPUs (AMD EPYC).", "PBEsol relaxation of a bulk metal in the DFT code (1 atoms): 6 s on 8 vCPUs (AMD EPYC).", "rev-vdW-DF2 single point of a clean slab, with the search for lower states, in the DFT code (120 atoms): 72 s on 16 vCPUs (AMD EPYC).", "rev-vdW-DF2 states of a free atom in the DFT code (1 atoms): 164 s on 8 vCPUs (AMD EPYC).", "rev-vdW-DF2 relaxation of a bulk metal in the DFT code (1 atoms): 9 s on 8 vCPUs (AMD EPYC).", "HSE06+D3(BJ) single point of a clean slab, with the search for lower states, in the DFT code (120 atoms): 41 s on one H200.", "HSE06+D3(BJ) states of a free atom in the DFT code (1 atoms): 80 s on 8 vCPUs (AMD EPYC).", "HSE06+D3(BJ) single point of a clean slab, for its band edges, in the DFT code (120 atoms): 10 s on one H200."]}